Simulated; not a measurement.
{"series": "Diffusion of Ru in place of Ni, with one Ni vacancy, along grain boundaries of NiAl (CsCl type)", "what_changes": "the boundary", "about": "These values are gathered from the members' own records, and the series may have further members that aren't given here. A pair of members is compared in the methods that have both. The methods disagree on it if two put it in opposite orders, each by more than any stated margin, and it's otherwise too close to tell if one is within that margin. Signs are counted likewise. A percentage is null where the mean size is within the margin. Agreement between methods doesn't show that they're right.", "quantities": [{"quantity": "migration barrier in the easiest direction, in eV"}, {"quantity": "segregation energy of the lowest state, in eV (negative where it's bound)", "methods_and_checks": ["r²SCAN forms and saddles in the DFT code, from a learned potential's search, with the other methods as single points on those structures, scaled to their own lattices. They're at 0 K, with one defect in a small periodic cell. Each migration barrier counts from the lowest state in its own cell, so a boundary that binds the mover can have a higher one than the crystal and still carry more. A migration barrier leaves out the cost of forming the defect. Antisites weren't sought beside a guest, while one of the host's own defects stands for any small group that was found with that atom less or more. Too few measurements could be compared to pass or fail our migration barriers in conducting compounds. The mean error of r²SCAN was 1.56 eV for 3 loosely measured activation energies of guests in films of TiN (205% of their size, with all of ours too high). Such measurements disagree widely, and a film may have open gaps between its grains. "], "members": [{"member": "Σ3 (112)[1-10] symmetric tilt boundary", "note": "For Ru in place of Ni, with one Ni vacancy, at the boundary: at its highest point along [1-10] the two sides have sheared by 1.0 Å, which one defect couldn't do to a wide boundary, so that barrier may depend on the cell's width. For Ru in place of Ni, with one Ni vacancy, at the boundary: its route along [1-10] passes a form with an atom on another element's site, and such routes weren't sought systematically. ", "r²SCAN": -0.01, "PBEsol": -0.04, "RPBE": -0.02}, {"member": "Σ3 (111)[1-10] symmetric tilt boundary", "note": "At the boundary a lone Ni vacancy's lowest route passes through antisites in r²SCAN. Those weren't sought systematically beside the guest, so the guest's barrier may be too high, and its values don't compare with that vacancy's.", "r²SCAN": -0.35, "PBEsol": -0.3, "RPBE": -0.26}, {"member": "Σ5 (310)[001] symmetric tilt boundary", "note": "At the boundary a lone Ni vacancy's lowest route passes through antisites in r²SCAN. Those weren't sought systematically beside the guest, so the guest's barrier may be too high, and its values don't compare with that vacancy's.", "r²SCAN": -0.39, "PBEsol": -0.35, "RPBE": -0.3}], "agreement": {"margin": 0.05, "all methods": {"on_each_member's_sign": {"agree": 2, "disagree": 0, "too_close_to_tell": 1}, "on_each_pair's_order": {"agree": 2, "disagree": 0, "too_close_to_tell": 1}}, "PBEsol against r²SCAN": {"on_each_member's_sign": {"agree": 2, "disagree": 0, "too_close_to_tell": 1}, "on_each_pair's_order": {"agree": 2, "disagree": 0, "too_close_to_tell": 1}, "mean_difference": 0.02, "mean_absolute_difference_as_percent_of_the_mean_size": 16.0, "mean_absolute_difference_in_changes_between_members_as_percent_of_their_mean_size": 21.1}, "RPBE against r²SCAN": {"on_each_member's_sign": {"agree": 2, "disagree": 0, "too_close_to_tell": 1}, "on_each_pair's_order": {"agree": 2, "disagree": 0, "too_close_to_tell": 1}, "mean_difference": 0.0567, "mean_absolute_difference_as_percent_of_the_mean_size": 25.3, "mean_absolute_difference_in_changes_between_members_as_percent_of_their_mean_size": 26.3}}}, {"quantity": "migration barrier in the easiest direction less the perfect crystal's, in eV"}, {"quantity": "activation energy of that mover's dilute flux in the easiest direction less the perfect crystal's, in eV (with the segregation energy counted)"}]}